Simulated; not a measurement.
{"series": "Local modes of N_O(+4) across hosts", "what_changes": "the host", "about": "These values are gathered from the members' own records, and the series may have further members that aren't given here. A pair of members is compared in the methods that have both. The methods disagree on it if two put it in opposite orders, each by more than any stated margin, and it's otherwise too close to tell if one is within that margin. Signs are counted likewise. A percentage is null where the mean size is within the margin. Agreement between methods doesn't show that they're right.", "quantities": [{"quantity": "the harmonic wavenumber of the highest local vibrational mode of the defect's light atoms and their neighbours, in cm⁻¹", "methods_and_checks": ["Plane-wave PAW DFT in VASP, by finite displacements, in cells of 64 to 224 sites. Each method relaxes the defect itself, on one fixed lattice. A mode counts as local only outside the host's phonon bands, so a defect with none may still vibrate faster than one whose mode lies in a gap between them. Another method's value is for the mode that is highest in r²SCAN, though it may not be that method's own highest. It's r²SCAN's value times their ratio, which may be from a smaller cell or fewer k-points. A small v is a vacancy. For modes of heavier atoms, r²SCAN passed a check against 45 measured lines in semiconductors, with none in an oxide. It found no mode for one. Its harmonic values of the rest were 2.0% off on average and 9% at worst, and its changes between defects in one host were 8% off, with the right sign in 269 of the 270 that were over 3%. HSE06 was about 2% off, and PBEsol and RPBE 3 to 4% too low."], "members": [{"member": "bixbyite Sc₂O₃", "note": "In r²SCAN it lies 56% above the host's phonon bands. The light atom with the largest share is N (59%), which is nearest to O at 1.36 Å and O at 1.37 Å.", "r²SCAN": 1097.0, "HSE06": 1172.0, "PBEsol": 1083.0, "RPBE": 1065.0}, {"member": "bixbyite Y₂O₃", "note": "In r²SCAN it lies 74% above the host's phonon bands. The light atom with the largest share is N (59%), which is nearest to O at 1.37 Å and O at 1.37 Å.", "r²SCAN": 1079.0, "HSE06": 1148.0, "PBEsol": 1063.0, "RPBE": 1042.0}, {"member": "crystalline InGaZnO₄, with Ga and Zn ordered in rows", "note": "In r²SCAN it lies 58% above the host's phonon bands. The light atom with the largest share is N (61%), which is nearest to O at 1.35 Å and O at 1.38 Å.", "r²SCAN": 1103.0, "HSE06": 1189.0, "PBEsol": 1093.0, "RPBE": 1073.0}, {"member": "hexagonal La₂O₃", "note": "In r²SCAN it lies 96% above the host's phonon bands. The light atom with the largest share is N (58%), which is nearest to O at 1.36 Å and O at 1.37 Å.", "r²SCAN": 1079.0, "HSE06": 1151.0, "PBEsol": 1060.0, "RPBE": 1037.0}, {"member": "monoclinic HfO₂", "note": "In r²SCAN it lies 35% above the host's phonon bands. The light atom with the largest share is N (61%), which is nearest to O at 1.36 Å and O at 1.37 Å.", "r²SCAN": 1110.0, "HSE06": 1189.0, "PBEsol": 1097.0, "RPBE": 1080.0}, {"member": "monoclinic ZrO₂", "note": "In r²SCAN it lies 39% above the host's phonon bands. The light atom with the largest share is N (61%), which is nearest to O at 1.35 Å and O at 1.37 Å.", "r²SCAN": 1118.0, "HSE06": 1190.0, "PBEsol": 1100.0, "RPBE": 1086.0}, {"member": "rock-salt MgO", "note": "In r²SCAN it lies 39% above the host's phonon bands. The light atom with the largest share is N (57%), which is nearest to O at 1.39 Å and O at 1.39 Å.", "r²SCAN": 980.0, "HSE06": 1094.0, "PBEsol": 965.0, "RPBE": 922.0}], "agreement": {"margin": 10.0, "all methods": {"on_each_member's_sign": {"agree": 7, "disagree": 0}, "on_each_pair's_order": {"agree": 16, "disagree": 0, "too_close_to_tell": 5}}, "HSE06 against r²SCAN": {"on_each_member's_sign": {"agree": 7, "disagree": 0}, "on_each_pair's_order": {"agree": 16, "disagree": 0, "too_close_to_tell": 5}, "mean_difference": 81.0, "mean_absolute_difference_as_percent_of_the_mean_size": 7.5, "mean_absolute_difference_in_changes_between_members_as_percent_of_their_mean_size": 34.0}, "PBEsol against r²SCAN": {"on_each_member's_sign": {"agree": 7, "disagree": 0}, "on_each_pair's_order": {"agree": 16, "disagree": 0, "too_close_to_tell": 5}, "mean_difference": -15.0, "mean_absolute_difference_as_percent_of_the_mean_size": 1.4, "mean_absolute_difference_in_changes_between_members_as_percent_of_their_mean_size": 7.8}, "RPBE against r²SCAN": {"on_each_member's_sign": {"agree": 7, "disagree": 0}, "on_each_pair's_order": {"agree": 17, "disagree": 0, "too_close_to_tell": 4}, "mean_difference": -37.3, "mean_absolute_difference_as_percent_of_the_mean_size": 3.4, "mean_absolute_difference_in_changes_between_members_as_percent_of_their_mean_size": 22.6}}}]}